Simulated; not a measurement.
{"material": "amorphous Si₇₃Sc₂₇ oxynitride with 21% N", "family": "silicate, aluminate and oxynitride glasses", "design": {"Al": 0, "Mg": 0, "Sr": 0, "La": 0, "Y": 0, "Sc": 27, "Ta": 0, "Ti": 0, "nitrogen": 21}, "nominal_atomic_percent": {"Si": 27.16, "Sc": 10.04, "O": 49.61, "N": 13.19}, "method": "One small cell of this glass, which a learned potential quenched from the melt. r²SCAN in the DFT code relaxed the atoms without spin, in a cell whose volume the potential had set, and HSE06 was run on the result. A gap lies between a cell's highest filled and lowest empty levels at Γ, so tail and defect states count. The formation energy is from the elements' crystals and O₂ and N₂ molecules, with no correction. The quench is many orders of magnitude faster than any real melt's, and the glass has no hydrogen or pores, so a deposited film may be denser or lighter. This composition may crystallise, unmix or lose nitrogen when it is really melted.", "check_against_measurements": "None of these values has been checked against measurements.", "atoms_in_the_cell": {"N": 10, "O": 39, "Sc": 8, "Si": 21}, "shows_crystalline_order": false, "formation_energy_ev_per_atom": -2.681, "r2scan_gap_ev": 3.52, "hse06_gap_ev": 4.701, "relaxation": {"converged": true, "steps": 18, "energy_change_ev": -0.197, "largest_force_left_ev_per_angstrom": 0.022}, "structure_from_the_learned_potential": {"cubic_cell_side_angstrom": 10.066, "positions_angstrom": {"N": [[0.973, 4.943, 5.973], [1.946, 7.67, 8.422], [1.919, 8.001, 2.716], [5.732, 0.492, 7.536], [8.355, 1.607, 0.645], [7.013, 2.858, 5.825], [9.417, 3.091, 4.22], [2.717, 0.715, 7.225], [4.427, 8.799, 8.73], [2.023, 2.359, 4.977]], "O": [[7.118, 9.796, 2.138], [6.675, 7.817, 7.303], [7.864, 7.465, 4.918], [0.165, 0.52, 3.936], [3.216, 7.089, 4.882], [4.709, 1.492, 5.353], [3.376, 1.26, 2.008], [0.394, 1.165, 8.979], [0.179, 1.292, 6.429], [0.688, 2.988, 0.94], [7.012, 6.934, 2.07], [4.099, 6.36, 9.994], [4.005, 6.406, 7.376], [7.822, 5.489, 6.457], [9.922, 6.097, 3.182], [1.57, 3.169, 7.882], [0.299, 5.534, 8.563], [0.775, 6.539, 0.787], [7.069, 2.144, 3.178], [9.347, 8.372, 2.328], [6.669, 3.941, 8.359], [3.846, 1.458, 9.474], [7.271, 4.688, 3.688], [5.809, 1.982, 0.972], [4.522, 8.438, 2.824], [2.7, 9.841, 4.784], [3.601, 4.524, 5.487], [6.892, 8.995, 9.693], [1.866, 4.473, 3.408], [9.109, 3.587, 7.544], [5.928, 4.794, 1.228], [5.593, 6.267, 5.378], [3.91, 5.935, 2.496], [8.377, 4.608, 1.339], [0.225, 8.095, 5.45], [9.453, 8.016, 9.299], [3.754, 3.713, 0.802], [0.547, 0.292, 1.226], [7.247, 0.222, 5.235]], "Sc": [[7.273, 3.444, 0.047], [0.188, 4.162, 2.449], [8.801, 9.267, 0.579], [1.932, 0.048, 2.765], [1.924, 8.458, 6.2], [5.862, 8.341, 1.419], [8.639, 9.23, 4.239], [9.61, 6.233, 5.144]], "Si": [[3.381, 7.355, 3.181], [0.507, 4.358, 7.484], [0.33, 1.851, 4.872], [7.118, 1.313, 1.807], [7.594, 3.921, 7.05], [0.493, 7.281, 2.229], [7.724, 3.171, 4.256], [6.109, 9.009, 8.262], [0.036, 1.626, 0.457], [2.096, 4.107, 4.945], [7.197, 5.359, 2.19], [3.133, 1.158, 5.531], [6.231, 1.228, 5.991], [4.111, 2.102, 0.879], [1.22, 1.586, 7.673], [4.103, 0.416, 8.264], [6.927, 6.834, 6.043], [4.081, 6.011, 5.818], [3.549, 7.293, 8.691], [4.312, 5.21, 1.102], [0.62, 6.986, 9.249]]}}, "structure_relaxed_by_dft": {"cubic_cell_side_angstrom": 10.066, "positions_angstrom": {"N": [[0.999, 4.852, 6.007], [1.968, 7.693, 8.629], [1.861, 8.049, 2.655], [5.716, 0.517, 7.553], [8.328, 1.683, 0.619], [7.043, 2.864, 5.84], [9.429, 3.076, 4.194], [2.697, 0.657, 7.247], [4.474, 8.783, 8.767], [1.996, 2.303, 4.983]], "O": [[7.17, 9.854, 2.205], [6.69, 7.849, 7.304], [7.971, 7.554, 4.984], [0.048, 0.449, 4.03], [3.311, 7.059, 4.672], [4.665, 1.542, 5.4], [3.314, 1.276, 2.047], [0.356, 1.092, 9.03], [0.129, 1.313, 6.478], [0.675, 3.053, 0.901], [6.919, 6.921, 2.134], [4.202, 6.193, 9.77], [3.788, 6.738, 7.122], [7.903, 5.519, 6.472], [9.928, 6.127, 3.256], [1.565, 3.097, 7.954], [0.358, 5.502, 8.588], [0.739, 6.425, 0.859], [7.066, 2.177, 3.166], [9.287, 8.348, 2.208], [6.666, 3.984, 8.341], [3.801, 1.379, 9.524], [7.265, 4.689, 3.694], [5.776, 1.949, 0.984], [4.458, 8.469, 2.618], [2.729, 9.795, 4.809], [3.632, 4.531, 5.475], [6.941, 9.046, 9.688], [1.898, 4.426, 3.423], [9.113, 3.584, 7.602], [5.914, 4.763, 1.236], [5.673, 6.245, 5.422], [3.807, 5.972, 2.271], [8.354, 4.649, 1.337], [0.494, 7.926, 5.71], [9.46, 7.938, 9.316], [3.732, 3.667, 0.752], [0.483, 0.368, 1.305], [7.13, 0.247, 5.2]], "Sc": [[7.268, 3.488, 0.035], [0.238, 4.217, 2.434], [8.897, 9.291, 0.463], [1.868, 0.058, 2.817], [2.16, 8.368, 6.331], [5.939, 8.41, 1.41], [8.396, 9.328, 4.04], [9.733, 6.26, 5.233]], "Si": [[3.342, 7.376, 3.016], [0.544, 4.307, 7.531], [0.292, 1.822, 4.909], [7.124, 1.366, 1.786], [7.625, 3.946, 7.055], [0.445, 7.27, 2.239], [7.742, 3.184, 4.253], [6.136, 9.032, 8.272], [0.014, 1.687, 0.482], [2.115, 4.057, 4.963], [7.171, 5.354, 2.207], [3.106, 1.121, 5.544], [6.182, 1.282, 6.01], [4.073, 2.065, 0.907], [1.184, 1.534, 7.712], [4.086, 0.389, 8.291], [7.004, 6.864, 6.06], [4.11, 6.043, 5.685], [3.562, 7.298, 8.7], [4.315, 5.155, 0.983], [0.648, 6.925, 9.327]]}}, "run_times": ["a learned potential's quench at 7 K/ps in LAMMPS, 4 melts to a run, 4 runs (398 to 400 atoms): 4,118 to 4,441 s each on 4 vCPUs (AMD EPYC).", "a learned potential's quench of 6 small cells in LAMMPS (78 atoms): 321 s on 4 vCPUs (AMD EPYC).", "r²SCAN relaxation, 6 runs (78 atoms): 26 to 89 s each on 16 vCPUs (Intel Xeon).", "r²SCAN single point, 6 runs (78 atoms): 7 to 18 s each on 16 vCPUs (Intel Xeon).", "HSE06 single point, 6 runs (78 atoms): 21 to 33 s each on 16 vCPUs (Intel Xeon)."]}